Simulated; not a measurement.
{"series": "Adsorption of HNMe2 on bixbyite Y₂O₃(111)", "what_changes": "how the surface is ended", "about": "These values are gathered from the members' own records, and the series may have further members that aren't given here. A pair of members is compared in the methods that have both. The methods disagree on it if two put it in opposite orders, each by more than any stated margin, and it's otherwise too close to tell if one is within that margin. Signs are counted likewise. A percentage is null where the mean size is within the margin. Agreement between methods doesn't show that they're right.", "quantities": [{"quantity": "adsorption energy, in eV", "methods_and_checks": ["Plane-wave PAW DFT, with one adsorbate in a periodic slab's cell. A learned potential proposed the poses, r²SCAN+rVV10 relaxed the best, and the other functionals took its lowest structure, which they relaxed again on metals and left as it was elsewhere, so another form may be lower in them. Each value is for the lowest structure found in which the adsorbate stays whole, counted from the clean slab and the free adsorbate, and is negative for binding. A member that reacted in every start, or in effect in its lowest structure, is missing. Reactions weren't searched for and no barrier was calculated, so a member with no remark on a lower product may be only metastable too. Members can also differ in their cell, as each one's coverage shows, and unlike surfaces in their slab's thickness and in how fully they're ended."], "members": [{"member": "bare bixbyite Y₂O₃(111)", "note": "0.5 per nm²; N bonded to the surface's Y at 2.56 Å", "r²SCAN+rVV10": -1.25, "rev-vdW-DF2": -1.13, "RPBE-D3": -1.14, "HSE06-D3": -1.3, "ωB97M-V": -1.29}, {"member": "fluorinated bixbyite Y₂O₃(111), with 3.1 bridging F per nm²", "note": "0.5 per nm²; N bonded to the surface's Y at 2.58 Å; its class is unchecked against measurements", "r²SCAN+rVV10": -1.26, "rev-vdW-DF2": -1.15, "RPBE-D3": -1.2, "HSE06-D3": -1.35, "ωB97M-V": -1.3}, {"member": "fluorinated bixbyite Y₂O₃(111), with 9.3 F per nm²", "note": "0.5 per nm²; N bonded to the surface's Y at 2.54 Å; its class is unchecked against measurements", "r²SCAN+rVV10": -1.17, "rev-vdW-DF2": -1.04, "RPBE-D3": -0.99, "HSE06-D3": -1.15, "ωB97M-V": -1.16}, {"member": "hydroxylated bixbyite Y₂O₃(111), with 3.1 bridging OH per nm²", "note": "0.5 per nm²; N bonded to the surface's Y at 2.57 Å, hydrogen-bonded; its class is unchecked against measurements", "r²SCAN+rVV10": -1.08, "rev-vdW-DF2": -0.98, "RPBE-D3": -1.02, "HSE06-D3": -1.19, "ωB97M-V": -1.11}], "agreement": {"margin": 0.05, "all methods": {"on_each_member's_sign": {"agree": 4, "disagree": 0}, "on_each_pair's_order": {"agree": 4, "disagree": 0, "too_close_to_tell": 2}}, "rev-vdW-DF2 against r²SCAN+rVV10": {"on_each_member's_sign": {"agree": 4, "disagree": 0}, "on_each_pair's_order": {"agree": 5, "disagree": 0, "too_close_to_tell": 1}, "mean_difference": 0.115, "mean_absolute_difference_as_percent_of_the_mean_size": 9.7, "mean_absolute_difference_in_changes_between_members_as_percent_of_their_mean_size": 16.1}, "RPBE-D3 against r²SCAN+rVV10": {"on_each_member's_sign": {"agree": 4, "disagree": 0}, "on_each_pair's_order": {"agree": 4, "disagree": 0, "too_close_to_tell": 2}, "mean_difference": 0.103, "mean_absolute_difference_as_percent_of_the_mean_size": 8.6, "mean_absolute_difference_in_changes_between_members_as_percent_of_their_mean_size": 66.1}, "HSE06-D3 against r²SCAN+rVV10": {"on_each_member's_sign": {"agree": 4, "disagree": 0}, "on_each_pair's_order": {"agree": 4, "disagree": 0, "too_close_to_tell": 2}, "mean_difference": -0.0575, "mean_absolute_difference_as_percent_of_the_mean_size": 5.7, "mean_absolute_difference_in_changes_between_members_as_percent_of_their_mean_size": 69.4}, "ωB97M-V against r²SCAN+rVV10": {"on_each_member's_sign": {"agree": 4, "disagree": 0}, "on_each_pair's_order": {"agree": 4, "disagree": 0, "too_close_to_tell": 2}, "mean_difference": -0.025, "mean_absolute_difference_as_percent_of_the_mean_size": 2.5, "mean_absolute_difference_in_changes_between_members_as_percent_of_their_mean_size": 25.8}}}]}